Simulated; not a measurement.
{"formula": "Li3Mg3In2", "space_group": "R3m", "property": "orbital make-up of the electronic states", "method": {"name": "r²SCAN, with Löwdin's projections of the states", "program": "our DFT code", "known_error": "In our tests on 61 crystals, our DFT code and VASP agreed within 0.05 eV on a centre and 1 point on a share nine times in ten, but another choice of orbitals often changes a share by 10 to 60% of itself, and typically moves a centre by 0.1 eV, or by 0.3 for an early metal's d and 0.7 for a metal's p."}, "notes": ["Our DFT code projects the states on free atoms' orbitals, made orthogonal by Löwdin's method, and our own script averages over energy, so counts and shares are approximate.", "A shell's centre is the mean energy of the middle 80% of its filled states, over all its element's atoms, and its marks are the means around their 10% and 90% points. Its count includes its share of the bonds, so a formally empty shell has one too.", "Energies are from the Fermi level, and states are counted down to −17 eV. A shell may have gaps between its marks, so its centre is a mean and needn't be a level. Weight in a distant band can pull a mark far out, and the centre too.", "Densities of states are of both spins, and are converged to about 5%, except beside narrow peaks and in dips. Those at the Fermi level are averaged over about 0.1 eV, so beside a steep edge they take in its tail.", "The rest of the states lies in shells that aren't named, such as most elements' outer s, or in no orbital, as between the atoms. Most metals' empty p shells aren't projected on, so their neighbours' counts and shares take in part of that weight.", "These states are calculated without spin–orbit coupling, which would split In 5p."], "caution": "The crystal's structure or ground state is in some doubt; see the notes after the results.", "values": {"filled_shells": {"In 5s": {"electrons_per_atom": 1.5, "centre_eV": -5.81, "lower_mark_eV": -7.3, "upper_mark_eV": -2.4}, "In 5p": {"electrons_per_atom": 3.8, "centre_eV": -2.04, "lower_mark_eV": -4.0, "upper_mark_eV": -0.5}}, "states_at_the_fermi_level_per_eV_per_atom": 0.21, "mean_states_per_eV_per_atom_in_ranges_from_the_fermi_level": {"−1.5 to 0 eV": 0.31, "−0.3 to 0 eV": 0.24, "0 to 0.3 eV": 0.18, "0 to 1.5 eV": 0.23}, "shares_at_the_fermi_level_percent": {"In 5p": 77, "In 5s": 3, "the rest": 19}, "states_at_the_fermi_level_per_eV_per_atom_of_its_element": {"In 5s": 0.026, "In 5p": 0.66}}, "structure": {"cell": {"a": 4.835, "c": 23.731}, "sites": [["Li", "3a", 0, 0, 0], ["Li", "3a", 0, 0, 0.1205], ["Li", "3a", 0, 0, 0.4925], ["Mg", "3a", 0, 0, 0.3705], ["Mg", "3a", 0, 0, 0.6216], ["Mg", "3a", 0, 0, 0.8704], ["In", "3a", 0, 0, 0.2439], ["In", "3a", 0, 0, 0.7469]], "relaxed_in": "r²SCAN", "starting_structure": "a guess, made by putting other elements into another crystal's structure, and relaxing or resizing it with learned potentials"}, "ground_state": {"method": "r²SCAN", "program": "our DFT code", "energy_above_hull_meV_per_atom": 0, "magnetic_order": "none"}, "notes_on_the_results": {"notes": ["Within 1.5 eV of the Fermi level the density of states, per eV and atom and averaged over about 0.1 eV, is highest (0.41) at the lower end of that range. Within 1.5 eV of the Fermi level it is lowest (0.15) at +0.30 eV.", "The remaining notes are on the crystal's structure and ground state.", "Learned potentials relaxed some other structures of this formula and put them higher, and DFT didn't calculate them, so one may still be lower."]}, "run_times": {"this_property": ["Our DFT code, r²SCAN single point with density of states (8 atoms, 9×9×9 k-mesh, 16×16×16 k-mesh for the density of states): 34 s on 16 vCPUs (Intel Xeon)."]}}